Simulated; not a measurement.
{"material": "amorphous Sb₂₄Si₁₂S₆₄", "family": "chalcogenide glasses", "design": {"Ge": 0, "As": 0, "Sb": 24, "Si": 12, "Ga": 0, "chalcogens": {"S": 100}}, "nominal_atomic_percent": {"Sb": 24, "Si": 12, "S": 64.0}, "method": "One small cell of this glass. Two learned potentials were used, both NEPs fitted to r²SCAN-D3. The second is the first, fitted further with 1,739 structures of Sb with S, Se or Te. The second quenched this cell from the melt, at the density of its own larger glasses. The first's quench, which is also among the runs, only gave the glass's own record its density. r²SCAN-D3 in the DFT code relaxed the atoms without spin, with the volume held, and HSE06 was run on the result. A gap lies between a cell's highest filled and lowest empty levels at Γ. The gap without tail states leaves about four orbitals per hundred atoms out of each band. The formation energy is from the elements' crystals, with no correction. The quench is many orders of magnitude faster than any real melt's, and the glass has no hydrogen or pores, so a deposited film may be denser or lighter. This composition may crystallise or unmix when it is really melted. The potentials' structures are approximate, which can leave the gaps a little too narrow, and the second's haven't been compared with measurements. No glass with Sb and without Ge was compared with measurements.", "check_against_measurements": "None of these values has been checked against measurements.", "atoms_in_the_cell": {"S": 53, "Sb": 20, "Si": 10}, "shows_crystalline_order": false, "formation_energy_ev_per_atom": -0.37, "r2scan_gap_ev": null, "r2scan_gap_without_tail_states_ev": 2.321, "hse06_gap_ev": null, "hse06_gap_without_tail_states_ev": 2.874, "relaxation": {"converged": true, "largest_force_left_ev_per_angstrom": 0.021}, "structure_from_the_learned_potential": {"cubic_cell_side_angstrom": 13.379, "positions_angstrom": {"S": [[1.297, 7.505, 0.211], [9.567, 8.303, 7.614], [2.868, 12.427, 4.617], [10.956, 1.65, 11.027], [3.283, 1.47, 2.045], [5.386, 3.597, 10.211], [3.918, 1.179, 7.608], [10.57, 3.528, 0.78], [0.726, 1.792, 4.312], [1.906, 7.018, 3.746], [0.305, 10.132, 5.34], [6.292, 8.489, 7.095], [3.96, 8.279, 9.501], [7.399, 1.462, 7.577], [7.545, 8.644, 10.407], [4.268, 9.494, 2.797], [7.713, 5.131, 6.887], [12.789, 9.965, 8.69], [8.614, 9.756, 3.414], [1.411, 4.715, 11.618], [1.493, 10.188, 11.773], [10.242, 6.198, 3.193], [0.596, 4.367, 1.697], [10.537, 3.039, 7.832], [10.37, 3.142, 4.318], [11.702, 11.591, 11.715], [4.843, 7.903, 12.792], [12.665, 0.471, 4.988], [4.387, 2.874, 11.831], [6.44, 10.848, 0.583], [12.838, 4.204, 11.911], [0.944, 12.643, 1.727], [11.868, 9.091, 2.101], [0.243, 2.131, 8.728], [11.1, 13.03, 8.377], [11.956, 7.756, 11.415], [1.609, 7.845, 7.259], [4.035, 5.544, 7.294], [5.965, 12.935, 5.265], [12.849, 5.798, 8.603], [7.664, 3.979, 2.126], [8.122, 5.074, 12.135], [5.564, 6.222, 4.01], [7.914, 11.361, 8.212], [3.693, 5.229, 1.023], [5.892, 11.821, 8.577], [2.66, 11.112, 7.955], [3.776, 12.757, 12.759], [7.746, 1.856, 12.691], [9.878, 11.714, 1.092], [1.205, 1.401, 12.383], [9.237, 8.311, 0.258], [9.481, 13.105, 5.03]], "Sb": [[0.286, 11.649, 10.233], [4.019, 8.026, 4.721], [7.793, 11.829, 2.378], [7.654, 1.347, 5.131], [6.094, 8.546, 1.434], [12.755, 3.825, 7.155], [11.311, 5.564, 10.478], [11.172, 7.013, 1.004], [3.131, 0.903, 10.95], [1.979, 13.187, 6.79], [7.837, 3.16, 10.596], [10.836, 0.903, 3.362], [0.03, 7.689, 5.38], [5.587, 4.451, 5.79], [9.962, 12.822, 10.542], [5.313, 9.61, 11.067], [2.573, 4.589, 3.098], [5.612, 6.594, 8.877], [8.186, 7.298, 5.842], [1.049, 7.824, 11.165]], "Si": [[8.501, 3.603, 0.217], [5.752, 0.139, 7.28], [1.933, 0.368, 3.259], [1.042, 9.901, 7.34], [7.843, 9.226, 8.405], [11.585, 1.611, 9.01], [9.725, 4.234, 2.614], [2.276, 0.372, 0.484], [9.894, 9.697, 1.721], [1.733, 5.445, 0.231]]}}, "structure_relaxed_by_dft": {"cubic_cell_side_angstrom": 13.379, "positions_angstrom": {"S": [[1.687, 7.86, 0.074], [9.745, 8.12, 7.43], [2.918, 12.224, 4.824], [10.873, 1.557, 11.399], [3.461, 1.567, 2.565], [5.338, 3.317, 10.188], [4.186, 0.654, 7.994], [10.308, 3.151, 1.061], [0.878, 1.744, 4.648], [2.147, 7.307, 3.454], [0.209, 9.973, 5.259], [6.353, 8.396, 6.994], [4.034, 7.285, 9.484], [7.411, 1.439, 7.329], [7.623, 8.132, 10.191], [4.442, 9.949, 2.516], [7.822, 5.13, 6.188], [12.943, 9.953, 8.657], [8.458, 10.052, 3.081], [0.871, 5.023, 11.741], [1.932, 10.332, 11.546], [10.005, 6.06, 3.148], [13.12, 5.449, 1.763], [10.334, 3.228, 8.348], [9.997, 2.958, 4.566], [12.213, 11.53, 11.802], [5.236, 7.504, 12.749], [12.707, 0.627, 5.473], [4.384, 3.784, 11.966], [6.471, 10.974, 0.035], [12.281, 4.441, 11.864], [1.175, 12.688, 1.935], [11.711, 8.903, 1.978], [0.106, 2.354, 8.977], [11.132, 13.146, 8.62], [11.964, 8.04, 11.567], [1.668, 7.582, 7.033], [4.061, 5.346, 6.738], [6.21, 12.286, 5.489], [12.704, 6.115, 8.646], [7.386, 3.853, 2.209], [8.135, 4.628, 12.131], [5.736, 6.834, 3.699], [8.339, 11.053, 8.226], [3.104, 4.927, 1.159], [6.548, 11.819, 8.993], [2.868, 10.633, 7.753], [3.675, 0.087, 12.745], [7.398, 1.491, 12.941], [10.031, 11.868, 0.857], [1.077, 2.113, 13.287], [9.015, 8.522, 0.004], [9.597, 12.846, 4.887]], "Sb": [[0.573, 11.704, 10.111], [4.135, 8.603, 4.438], [7.751, 12.052, 1.817], [7.608, 0.902, 4.921], [6.365, 8.763, 1.169], [12.469, 4.015, 7.443], [11.046, 6.076, 10.427], [11.026, 6.792, 0.851], [2.713, 1.999, 11.458], [2.222, 12.905, 7.062], [7.683, 2.633, 10.756], [11.095, 0.909, 3.627], [0.217, 7.548, 5.048], [5.18, 4.645, 4.699], [10.228, 12.572, 10.871], [5.284, 8.928, 10.818], [2.441, 4.772, 3.491], [5.864, 6.099, 8.256], [8.194, 7.323, 5.435], [1.072, 8.016, 11.084]], "Si": [[8.273, 3.253, 0.367], [6.054, 13.173, 7.389], [2.079, 0.298, 3.583], [1.07, 9.611, 7.204], [8.031, 8.93, 8.285], [11.477, 1.72, 9.369], [9.458, 4.061, 2.811], [2.353, 0.748, 0.868], [9.853, 9.783, 1.437], [1.284, 5.814, 0.403]]}}, "notes_on_the_results": {"why_null": "Values of r2scan_gap_ev and hse06_gap_ev that aren't known to be sound are left out."}, "run_times": ["the first learned potential's quench at 0.5 K/ps in LAMMPS, 4 melts to a run, 4 runs (400 atoms): 7,330 to 7,431 s each on 4 vCPUs (AMD EPYC).", "the second learned potential's quench at 0.5 K/ps in LAMMPS, 16 melts to a run: 5,338 s on 16 vCPUs (AMD EPYC).", "the second learned potential's quench of small cells in LAMMPS, 6 cells to a run: 124 s on 8 vCPUs (AMD EPYC).", "r²SCAN-D3 relaxation of the atoms in the DFT code, 6 cells to a run: 427 s on 16 vCPUs (Intel Xeon).", "HSE06 single point, 6 cells to a run: 97 s on 16 vCPUs (AMD EPYC).", "r²SCAN-D3 single point, 6 cells to a run: 47 s on 16 vCPUs (AMD EPYC)."]}